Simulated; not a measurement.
{"formula": "LaAgTeSe", "space_group": "P2_1/c", "property": "Bader charges", "method": {"name": "r²SCAN+rVV10, with Bader's analysis of the density", "program": "our DFT code", "known_error": "In our tests on over 100 crystals, our DFT code's and VASP's mean charges of an element differed by 0.01 e in the median, and by about 0.3 e at most, in perchlorates, where our DFT code's match a calculation with all the electrons."}, "notes": ["A Bader charge is not an oxidation state: in a salt it's usually smaller, and in an alloy it also counts how the atoms share the space.", "Our own script averages the atoms' charges, and gives any maximum of the density on a bond between two like atoms of a non-metal or metalloid to those atoms.", "The values leave out spin–orbit coupling.", "The remaining notes are on the crystal's structure and ground state.", "r²SCAN+rVV10 puts Cu's and Ag's filled d levels too high, so such a compound's gap is typically 0.6 to 1.1 eV too narrow, and can close.", "With spin–orbit coupling a gap in r²SCAN+rVV10 is usually too narrow, so it needn't be nearer the real one than the gap without."], "structure": {"cell": {"a": 6.791, "b": 7.99, "c": 7.862, "beta": 95.3}, "sites": [["Ag", "4e", 0.0506, 0.1728, 0.0324], ["La", "4e", 0.3396, 0.5331, 0.2164], ["Te", "4e", 0.1354, 0.5909, 0.7872], ["Se", "4e", 0.4269, 0.2273, 0.9965]], "relaxed_in": "r²SCAN+rVV10", "starting_structure": "a guess, made by putting other elements into another crystal's structure, and relaxing or resizing it with learned potentials"}, "values": {"mean_charges_e": {"Ag": 0.09, "La": 1.8, "Te": -0.76, "Se": -1.12}, "mean_basin_volumes_Å3": {"Ag": 20.6, "La": 22.3, "Te": 34.0, "Se": 29.4}}, "ground_state": {"method": "r²SCAN+rVV10", "program": "our DFT code", "energy_above_hull_meV_per_atom": 0, "magnetic_order": "none"}, "run_times": {"this_property": ["Our DFT code, r²SCAN+rVV10 single point with Bader charges (16 atoms, 90 k-points): 23 s on 16 vCPUs (AMD EPYC)."]}}